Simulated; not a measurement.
{"material": "C2/m Ni₃Sn₄(20-1) on P2/c LuTaO₄(010)", "family": "metals on semiconductors and insulators", "design": {"substrate": "LuTaO4", "film": "Ni3Sn4", "fit": 1}, "method": "One abrupt interface between two stoichiometric slabs in vacuum, at 0 K, with the film strained to the substrate. Indices are on the axes of each space group's standard setting. Each crystal was relaxed beforehand in r²SCAN+rVV10 in VASP. The learned potential PET-MAD ranked its faces and endings, and with D3 chose the arrangement, and but for magnetic metals and some other magnets set the film's thinning and inner displacements and each slab's far face, which DFT holds as they are. r²SCAN+rVV10 in our DFT code (PAW, 480 eV, dipole correction) relaxed up to 6 Å on each side of the interface, and the same atoms of each slab alone, for up to three pairs of endings. The values are those of the pair with the highest work of separation less the cost of its two cuts, which is the potential's less what the bare slabs gain in DFT. Band edges are those of the unstrained bulk crystals in HSE06, plus any spin–orbit shift from r²SCAN in VASP, lined up by the atoms' potentials in each slab's middle, and followed to the interface along any field there.", "check_against_measurements": {"summary": "The barriers were compared with published measurements on 249 pairs, whatever face was measured and with a pair's two barriers related by its measured gap, and were 0.45 eV off for electrons and 0.53 for holes (root mean square), with the largest misses on wide gaps. Their differences between two substrates under one metal beat predicting none, though for electrons only narrowly without the gaps of over 5 eV, but those between two metals on one substrate didn't: they were 0.44 eV off against 0.38, though 70% of those measured at 0.2 eV or more had the right sign. The works were compared with those of 62 pairs, mostly from liquid drops on ceramics or glass and then raised by 28% (the median by which the solid metals' calculated surface energies exceed their liquids' measured surface tensions), and were 0.76 J/m² too high on average, most of all on nitrides, SiC and diamond, and their differences were worse than predicting none (1.04 against 0.54 J/m²). The dipole is unchecked. Where two metals' barriers were calculated to differ by 0.65 eV or more, the measured difference was typically a third of that, so a ranking of metals is the calculation's, and may not hold in real contacts. The 25 electron barriers that were calculated at 0.6 eV or less, with 1.5 eV or more for holes, were 0.5 eV too low on average. About a fifth of the library was added after this comparison: most of its magnets, ordered alloys and semimetals, every crystal of over 24 atoms, and those with Pr, Nd or a noble gas. Eleven electron barriers with those metals, seven of them Cr's, were then 0.77 eV off, or 0.43 without Cr on BN, which was 2.2 eV too low. Three more were stopped unfinished.", "properties": {"electron barrier": {"bar": "missed, with an error in a change of substrate of 0.63 eV, against a bar of 0.40 and 1.31 for predicting no change", "least_change_taken_as_resolved": "0.65 eV"}, "hole barrier": {"bar": "missed, with an error in a change of substrate of 0.80 eV, against a bar of 0.40 and 1.71 for predicting no change", "least_change_taken_as_resolved": "0.8 eV"}}, "failed": {"a barrier's change between two metals on one substrate": "an error of 0.44 eV, against a bar of 0.40 and 0.38 for predicting no change", "work of separation": "an error in a change of 1.04 J/m², against a bar of 0.45 and 0.54 for predicting no change"}}, "known_limit": "Against measurements of liquid metals on crystals with a gap, this method's works of separation did worse than predicting no change. They are those of ideal, clean faces, and can be many times the measured ones, above all on diamond, SiC and nitrides. Where our DFT code holds a lanthanide's 4f shell in the core, it uses pslibrary's PAW files with an added f projector. That projector was set by agreement with VASP, so a repeat in VASP isn't wholly independent.", "warnings": ["The 4f electrons of Lu are held in the core, as for a trivalent atom, by pslibrary's PAW files with an added f projector that was set by agreement with VASP.", "Nothing tests how far the two crystals would react in time, or whether this interface could be grown. Other faces, endings or oxygen contents can give very different values."], "substrate": {"formula": "LuTaO4", "space_group": "P2/c", "lattice_lengths_A": [5.021, 5.373, 5.188], "face": "(010)", "cells_in_the_ending": 1, "outer_planes_before_relaxing": "O₂, Lu at 0.8 Å, Ta at 1.2 Å, O₂ at 1.9 Å", "on_the_relaxed_bare_face": "each element's outermost atom lies at a depth of 0.0 Å for O, 1.0 Å for Lu and 1.1 Å for Ta", "hse06_gap_eV": 5.71, "r2scan_rvv10_gap_without_spin_orbit_coupling_eV": 4.63, "spin_orbit_coupling_included": true, "bare_ionisation_energy_eV": 8.83, "bare_electron_affinity_eV": 3.13}, "film": {"formula": "Ni3Sn4", "space_group": "C2/m", "lattice_lengths_A": [12.135, 4.041, 5.201], "face": "(20-1)", "cells_in_the_ending": 1, "outer_planes_before_relaxing": "Sn, Ni at 0.3 Å, Ni at 0.7 Å, Ni at 1.2 Å", "on_the_relaxed_bare_face": "each element's outermost atom lies at a depth of 0.0 Å for Sn and 0.7 Å for Ni", "note": "The lattice lengths are the unstrained crystal's, and the bare levels the strained film's.", "bare_work_function_eV": 4.4}, "fit": "3 cells of Ni₃Sn₄(20-1) on 3 of LuTaO₄(010), with [112] along [101], in 77.7 Å² and 207 atoms; the film is strained by −2.0% and −4.9% in the plane and +3.0% along its normal", "values": {"electron_barrier_eV": 0.79, "hole_barrier_eV": 4.91, "work_of_separation_J_per_m2": 0.41, "shortest_distance_across_A": 1.95, "interface_dipole_eV": 0.47}, "standard_errors": {}, "definitions": {"electron_barrier_eV": "The substrate's conduction edge less the Fermi level.", "hole_barrier_eV": "The Fermi level less the substrate's valence edge.", "work_of_separation_J_per_m2": "The energy to part the interface into two relaxed slabs, with the film still strained.", "shortest_distance_across_A": "The shortest distance between an atom of the substrate and one of the film.", "interface_dipole_eV": "How far joining raises the film's levels against the substrate's, from where a common vacuum level puts them."}, "search": ["the learned potential PET-MAD, with D3's dispersion, relaxed 30 placings of 3 pairs of endings, and has a work of separation of 0.56 J/m² for this one", "LuTaO₄ ends, before relaxing and in one cell of its face, in O₂, Lu at 0.8 Å, Ta at 1.2 Å, O₂ at 1.9 Å", "Ni₃Sn₄ ends, before relaxing and in one cell of its face, in Sn, Ni at 0.3 Å, Ni at 0.7 Å, Ni at 1.2 Å"], "other_endings": ["in the same DFT with Ni₃Sn₄ ending in Sn, Sn at 1.3 Å, Ni at 1.7 Å, Ni at 2.1 Å (the cut goes through a plane of Sn₂, and leaves it partly filled, with Sn), which ranks 0.10 J/m² behind: electron barrier 1.68 eV, hole barrier 4.03 eV, dipole −0.39 eV and work of separation 0.36 J/m², with a bare work function of 4.42 eV for Ni₃Sn₄ and Sn–O nearest across (its joined cell's furthest atom, of Sn, moved 1.79 Å; less sure, for a rearranged joined cell and a rearranged bare slab)", "in the same DFT with Ni₃Sn₄ ending in Sn₂, Sn at 1.6 Å, Ni at 1.9 Å, Ni at 2.4 Å, which ranks 0.12 J/m² behind: electron barrier 1.55 eV, hole barrier 4.15 eV, dipole −0.04 eV and work of separation 0.33 J/m², with a bare work function of 4.64 eV for Ni₃Sn₄ and Sn–O nearest across (its joined cell's furthest atom, of O, moved 0.41 Å)"], "bonding": "shortest distance across 1.95 Å (Ni–O, the film's atom first); contacts within 1.17 times their covalent radii and 0.7 Å of both atoms' shortest: Ni–O 2.6 per nm² at 1.95–2.11 Å, Sn–O 1.3 per nm² at 2.33 Å, Sn–Lu 1.3 per nm² at 3.25 Å, Ni–Lu 2.6 per nm² at 3.46–3.63 Å", "structure": {"cell_A": [[-4.493, 5.161, 0.0], [-10.57, -5.161, 0.0], [0.0, 0.0, 48.0]], "symbols": "O O Lu Ta O O O O Ta Lu O O O O Lu Ta O O O O Ta Lu O O O O Lu Ta O O O O Ta Lu O O O O Lu Ta O O O O Ta Lu O O O O Lu Ta O O O O Ta Lu O O O O Lu Ta O O O O Ta Lu O O O O Lu Ta O O O O Ta Lu O O O O Lu Ta O O O O Ta Lu O O O O Lu Ta O O O O Ta Lu O O O O Lu Ta O O O O Ta Lu O O O O Lu Ta O O O O Ta Lu O O O O Lu Ta O O O O Ta Lu O O Sn Sn Sn Ni Ni Ni Sn Sn Sn Sn Ni Ni Ni Sn Sn Sn Sn Ni Ni Ni Sn Sn Sn Sn Ni Ni Ni Sn Sn Sn Sn Ni Ni Ni Sn Sn Sn Sn Ni Ni Ni Sn Sn Sn Sn Ni Ni Ni Sn Sn Sn Sn Ni Ni Ni Sn Sn Sn Sn Ni Ni Ni Sn", "substrate_atoms": 144, "positions_from_the_learned_potential_A": [[-8.39, 2.39, 6.52], [-6.41, 0.19, 6.52], [-5.16, -1.29, 7.48], [-7.4, 1.29, 7.6], [-3.71, 0.05, 8.37], [-6.07, 2.53, 8.37], [-6.36, -0.03, 9.18], [-8.44, 2.61, 9.18], [-7.14, 3.87, 9.87], [-4.89, 1.29, 10.23], [-5.97, 3.03, 11.05], [-3.81, -0.46, 11.05], [-8.59, 2.11, 11.94], [-6.21, 0.47, 11.94], [-5.15, -1.29, 12.75], [-7.4, 1.29, 13.13], [-3.69, -0.0, 13.84], [-6.09, 2.58, 13.84], [-6.35, 0.0, 14.56], [-8.45, 2.58, 14.56], [-2.64, -1.29, 15.27], [-4.89, 1.29, 15.65], [-5.94, 3.05, 16.46], [-3.83, -0.47, 16.46], [-8.59, 2.11, 17.31], [-6.21, 0.47, 17.31], [-5.15, -1.29, 18.12], [-7.4, 1.29, 18.5], [-3.69, -0.0, 19.21], [-6.09, 2.58, 19.21], [-6.35, 0.0, 19.93], [-8.45, 2.58, 19.93], [-2.64, -1.29, 20.64], [-4.89, 1.29, 21.02], [-5.94, 3.05, 21.83], [-3.83, -0.47, 21.83], [-8.57, 2.11, 22.75], [-6.23, 0.46, 22.76], [-5.15, -1.29, 23.5], [-7.41, 1.28, 23.92], [-3.68, -0.0, 24.64], [-6.11, 2.58, 24.6], [-6.32, -0.02, 25.47], [-8.47, 2.55, 25.43], [-7.09, 3.81, 26.07], [-4.87, 1.27, 26.41], [-6.13, 2.8, 27.26], [-3.74, -0.4, 27.24], [-3.37, 2.39, 6.52], [-1.39, 0.19, 6.52], [-4.63, 3.87, 7.48], [-2.38, 1.29, 7.6], [-13.75, 0.05, 8.37], [-11.62, -2.63, 8.37], [-1.33, -0.03, 9.18], [-3.42, 2.61, 9.18], [-12.68, -1.29, 9.87], [-10.44, -3.87, 10.23], [-11.52, -2.13, 11.05], [-13.85, -0.46, 11.05], [-3.57, 2.11, 11.94], [-1.19, 0.47, 11.94], [-4.62, 3.87, 12.75], [-2.38, 1.29, 13.13], [-13.73, -0.0, 13.84], [-11.64, -2.58, 13.84], [-1.33, 0.0, 14.56], [-3.43, 2.58, 14.56], [-12.68, -1.29, 15.27], [-10.44, -3.87, 15.65], [-11.49, -2.11, 16.46], [-13.87, -0.47, 16.46], [-3.57, 2.11, 17.31], [-1.19, 0.47, 17.31], [-4.62, 3.87, 18.12], [-2.38, 1.29, 18.5], [-13.73, -0.0, 19.21], [-11.64, -2.58, 19.21], [-1.33, 0.0, 19.93], [-3.43, 2.58, 19.93], [-12.68, -1.29, 20.64], [-10.44, -3.87, 21.02], [-11.49, -2.11, 21.83], [-13.87, -0.47, 21.83], [-3.55, 2.12, 22.76], [-1.22, 0.48, 22.76], [-4.62, 3.88, 23.5], [-2.39, 1.3, 23.93], [-13.7, -0.0, 24.58], [-11.66, -2.58, 24.65], [-1.3, -0.02, 25.44], [-3.46, 2.6, 25.49], [-12.71, -1.22, 26.12], [-10.49, -3.79, 26.34], [-11.7, -2.22, 27.33], [-13.64, -0.09, 27.22], [-8.92, -2.77, 6.52], [-11.43, 0.19, 6.52], [-10.18, -1.29, 7.48], [-7.93, -3.87, 7.6], [-8.73, 0.05, 8.37], [-6.6, -2.63, 8.37], [-11.38, -0.03, 9.18], [-8.97, -2.55, 9.18], [-7.66, -1.29, 9.87], [-9.91, 1.29, 10.23], [-6.5, -2.13, 11.05], [-8.83, -0.46, 11.05], [-9.12, -3.05, 11.94], [-11.23, 0.47, 11.94], [-10.17, -1.29, 12.75], [-7.93, -3.87, 13.13], [-8.71, -0.0, 13.84], [-6.62, -2.58, 13.84], [-11.37, 0.0, 14.56], [-8.97, -2.58, 14.56], [-7.66, -1.29, 15.27], [-9.91, 1.29, 15.65], [-6.47, -2.11, 16.46], [-8.85, -0.47, 16.46], [-9.12, -3.05, 17.31], [-11.23, 0.47, 17.31], [-10.17, -1.29, 18.12], [-7.93, -3.87, 18.5], [-8.71, -0.0, 19.21], [-6.62, -2.58, 19.21], [-11.37, 0.0, 19.93], [-8.97, -2.58, 19.93], [-7.66, -1.29, 20.64], [-9.91, 1.29, 21.02], [-6.47, -2.11, 21.83], [-8.85, -0.47, 21.83], [-9.09, -3.05, 22.72], [-11.24, 0.46, 22.74], [-10.18, -1.3, 23.5], [-7.92, -3.86, 23.89], [-8.7, -0.01, 24.67], [-6.65, -2.55, 24.58], [-11.32, -0.0, 25.43], [-9.04, -2.53, 25.36], [-7.66, -1.32, 26.06], [-9.84, 1.19, 26.45], [-6.81, -2.56, 27.18], [-8.59, -0.36, 27.38], [-3.99, -0.72, 41.48], [-6.81, 0.59, 41.27], [-5.85, 3.31, 39.93], [-4.81, 0.95, 39.51], [-3.7, -1.44, 39.04], [-7.15, 1.38, 38.55], [-6.07, -0.99, 38.38], [-5.16, 1.77, 36.93], [-7.9, 2.98, 36.66], [-6.02, -1.12, 35.34], [-5.92, 3.38, 35.02], [-4.85, 1.01, 34.54], [-3.76, -1.38, 34.09], [-7.2, 1.43, 33.72], [-9.81, 2.44, 32.41], [-4.54, 0.25, 32.25], [-7.22, 1.27, 30.62], [-6.12, -1.08, 30.61], [-6.0, 3.41, 30.02], [-4.92, 1.05, 29.91], [-3.91, -1.17, 29.35], [-7.51, -2.44, 41.48], [-10.33, -1.13, 41.27], [-9.38, 1.59, 39.93], [-8.33, -0.77, 39.51], [-7.22, -3.16, 39.04], [-10.67, -0.34, 38.55], [-9.59, -2.71, 38.38], [-8.69, 0.05, 36.93], [-11.43, 1.26, 36.66], [-9.55, -2.84, 35.34], [-9.45, 1.66, 35.02], [-8.37, -0.71, 34.54], [-7.29, -3.1, 34.08], [-10.72, -0.29, 33.7], [-13.33, 0.72, 32.41], [-8.1, -1.44, 32.17], [-10.65, -0.43, 30.55], [-9.59, -2.82, 30.58], [-9.53, 1.78, 29.97], [-8.45, -0.6, 29.47], [-7.37, -2.9, 29.34], [-11.03, -4.17, 41.48], [-3.28, 2.31, 41.27], [-12.9, -0.13, 39.93], [-11.85, -2.49, 39.51], [-10.75, -4.88, 39.04], [-3.63, 3.1, 38.55], [-2.54, 0.73, 38.38], [-12.21, -1.67, 36.93], [-4.38, 4.7, 36.66], [-2.5, 0.6, 35.34], [-12.97, -0.06, 35.02], [-11.89, -2.43, 34.54], [-10.81, -4.81, 34.08], [-3.67, 3.15, 33.68], [-6.25, 4.14, 32.42], [-11.61, -3.15, 32.14], [-3.51, 2.99, 30.29], [-2.55, 0.61, 30.63], [-13.01, 0.06, 30.0], [-11.78, -2.38, 29.36], [-0.38, 0.43, 29.42]], "relaxed_positions_A": [[-8.39, 2.39, 6.52], [-6.41, 0.19, 6.52], [-5.16, -1.29, 7.48], [-7.4, 1.29, 7.6], [-3.71, 0.05, 8.37], [-6.07, 2.53, 8.37], [-6.36, -0.03, 9.18], [-8.44, 2.61, 9.18], [-7.14, 3.87, 9.87], [-4.89, 1.29, 10.23], [-5.97, 3.03, 11.05], [-3.81, -0.46, 11.05], [-8.59, 2.11, 11.94], [-6.21, 0.47, 11.94], [-5.15, -1.29, 12.75], [-7.4, 1.29, 13.13], [-3.69, -0.0, 13.84], [-6.09, 2.58, 13.84], [-6.35, 0.0, 14.56], [-8.45, 2.58, 14.56], [-2.64, -1.29, 15.27], [-4.89, 1.29, 15.65], [-5.94, 3.05, 16.46], [-3.83, -0.47, 16.46], [-8.59, 2.11, 17.31], [-6.21, 0.47, 17.31], [-5.15, -1.29, 18.12], [-7.4, 1.29, 18.5], [-3.69, -0.0, 19.21], [-6.09, 2.58, 19.21], [-6.35, 0.0, 19.93], [-8.45, 2.58, 19.93], [-2.64, -1.29, 20.64], [-4.89, 1.29, 21.02], [-5.94, 3.05, 21.83], [-3.83, -0.47, 21.83], [-8.59, 2.11, 22.71], [-6.21, 0.46, 22.73], [-5.14, -1.29, 23.51], [-7.41, 1.28, 23.89], [-3.68, -0.01, 24.59], [-6.15, 2.63, 24.5], [-6.32, 0.01, 25.45], [-8.49, 2.53, 25.39], [-7.09, 3.81, 26.03], [-4.84, 1.23, 26.45], [-6.13, 2.75, 27.15], [-3.71, -0.42, 27.23], [-3.37, 2.39, 6.52], [-1.39, 0.19, 6.52], [-4.63, 3.87, 7.48], [-2.38, 1.29, 7.6], [-13.75, 0.05, 8.37], [-11.62, -2.63, 8.37], [-1.33, -0.03, 9.18], [-3.42, 2.61, 9.18], [-12.68, -1.29, 9.87], [-10.44, -3.87, 10.23], [-11.52, -2.13, 11.05], [-13.85, -0.46, 11.05], [-3.57, 2.11, 11.94], [-1.19, 0.47, 11.94], [-4.62, 3.87, 12.75], [-2.38, 1.29, 13.13], [-13.73, -0.0, 13.84], [-11.64, -2.58, 13.84], [-1.33, 0.0, 14.56], [-3.43, 2.58, 14.56], [-12.68, -1.29, 15.27], [-10.44, -3.87, 15.65], [-11.49, -2.11, 16.46], [-13.87, -0.47, 16.46], [-3.57, 2.11, 17.31], [-1.19, 0.47, 17.31], [-4.62, 3.87, 18.12], [-2.38, 1.29, 18.5], [-13.73, -0.0, 19.21], [-11.64, -2.58, 19.21], [-1.33, 0.0, 19.93], [-3.43, 2.58, 19.93], [-12.68, -1.29, 20.64], [-10.44, -3.87, 21.02], [-11.49, -2.11, 21.83], [-13.87, -0.47, 21.83], [-3.58, 2.12, 22.73], [-1.21, 0.47, 22.72], [-4.63, 3.88, 23.5], [-2.39, 1.3, 23.91], [-13.68, -0.04, 24.48], [-11.67, -2.56, 24.59], [-1.29, 0.01, 25.4], [-3.48, 2.58, 25.45], [-12.74, -1.18, 26.04], [-10.53, -3.74, 26.35], [-11.66, -2.14, 27.23], [-13.66, -0.04, 27.12], [-8.92, -2.77, 6.52], [-11.43, 0.19, 6.52], [-10.18, -1.29, 7.48], [-7.93, -3.87, 7.6], [-8.73, 0.05, 8.37], [-6.6, -2.63, 8.37], [-11.38, -0.03, 9.18], [-8.97, -2.55, 9.18], [-7.66, -1.29, 9.87], [-9.91, 1.29, 10.23], [-6.5, -2.13, 11.05], [-8.83, -0.46, 11.05], [-9.12, -3.05, 11.94], [-11.23, 0.47, 11.94], [-10.17, -1.29, 12.75], [-7.93, -3.87, 13.13], [-8.71, -0.0, 13.84], [-6.62, -2.58, 13.84], [-11.37, 0.0, 14.56], [-8.97, -2.58, 14.56], [-7.66, -1.29, 15.27], [-9.91, 1.29, 15.65], [-6.47, -2.11, 16.46], [-8.85, -0.47, 16.46], [-9.12, -3.05, 17.31], [-11.23, 0.47, 17.31], [-10.17, -1.29, 18.12], [-7.93, -3.87, 18.5], [-8.71, -0.0, 19.21], [-6.62, -2.58, 19.21], [-11.37, 0.0, 19.93], [-8.97, -2.58, 19.93], [-7.66, -1.29, 20.64], [-9.91, 1.29, 21.02], [-6.47, -2.11, 21.83], [-8.85, -0.47, 21.83], [-9.12, -3.04, 22.68], [-11.22, 0.46, 22.68], [-10.18, -1.3, 23.51], [-7.92, -3.86, 23.85], [-8.7, -0.02, 24.61], [-6.67, -2.5, 24.48], [-11.32, 0.04, 25.35], [-9.04, -2.57, 25.31], [-7.65, -1.35, 26.03], [-9.82, 1.17, 26.42], [-6.75, -2.56, 27.11], [-8.69, -0.45, 27.28], [-3.99, -0.71, 41.57], [-6.81, 0.6, 41.36], [-5.86, 3.32, 40.02], [-4.81, 0.96, 39.6], [-3.7, -1.43, 39.13], [-7.15, 1.39, 38.64], [-6.07, -0.98, 38.47], [-5.17, 1.78, 37.02], [-7.91, 3.0, 36.75], [-6.03, -1.11, 35.43], [-5.93, 3.39, 35.11], [-4.85, 1.03, 34.63], [-3.77, -1.34, 34.14], [-7.22, 1.45, 33.85], [-9.75, 2.42, 32.44], [-4.61, 0.3, 32.28], [-7.2, 1.16, 29.95], [-6.14, -1.08, 30.61], [-5.95, 3.39, 30.1], [-4.84, 1.06, 29.91], [-3.89, -1.2, 29.42], [-7.51, -2.43, 41.57], [-10.33, -1.12, 41.36], [-9.38, 1.6, 40.02], [-8.33, -0.76, 39.6], [-7.23, -3.15, 39.13], [-10.68, -0.33, 38.64], [-9.59, -2.7, 38.47], [-8.69, 0.06, 37.02], [-11.43, 1.28, 36.75], [-9.55, -2.83, 35.43], [-9.45, 1.67, 35.11], [-8.37, -0.69, 34.63], [-7.28, -3.05, 34.18], [-10.73, -0.26, 33.81], [-13.34, 0.76, 32.54], [-8.05, -1.42, 32.24], [-10.68, -0.45, 30.71], [-9.63, -2.84, 30.68], [-9.55, 1.76, 30.0], [-8.64, -0.76, 29.36], [-7.41, -2.93, 29.41], [-11.04, -4.15, 41.57], [-3.29, 2.32, 41.36], [-12.9, -0.12, 40.02], [-11.86, -2.48, 39.6], [-10.75, -4.87, 39.13], [-3.63, 3.11, 38.64], [-2.55, 0.74, 38.47], [-12.21, -1.66, 37.02], [-4.39, 4.72, 36.75], [-2.5, 0.61, 35.43], [-12.98, -0.05, 35.11], [-11.9, -2.41, 34.63], [-10.83, -4.8, 34.19], [-3.68, 3.18, 33.8], [-6.25, 4.1, 32.48], [-11.65, -3.2, 32.25], [-3.38, 2.95, 30.04], [-2.52, 0.58, 30.68], [-13.03, 0.07, 30.17], [-11.58, -2.33, 29.17], [-0.35, 0.42, 29.42]], "largest_force_eV_per_A": 0.035}, "notes_on_the_results": {"warnings": ["Alone, the slab of Ni₃Sn₄ has rearranged, moving an atom of Sn by 1.3 Å, much as in the joined cell. Its bare levels are that slab's, and the work is measured against it."]}, "run_times": ["structure search with the learned potential PET-MAD and D3 (207 atoms): 435 s on 16 vCPUs (AMD EPYC).", "r²SCAN+rVV10 potentials and edges of a bulk crystal in our DFT code (12 atoms): 5 s on 16 vCPUs (AMD EPYC).", "HSE06 band edges of a bulk crystal in our DFT code (12 atoms): 39 s on 16 vCPUs (AMD EPYC).", "r²SCAN+rVV10 relaxation of a slab in our DFT code, 8 runs (144 to 207 atoms): 763 to 18,708 s each on 16 vCPUs (AMD EPYC, Intel Xeon).", "r²SCAN+rVV10 single point of a slab in our DFT code, 3 runs (207 atoms): 6,790 to 8,460 s each on 60 vCPUs (AMD EPYC, Intel Xeon).", "r²SCAN+rVV10 single point of a slab in our DFT code (144 atoms): 925 s on 16 vCPUs (Intel Xeon).", "r²SCAN+rVV10 relaxation of a slab in our DFT code, 3 runs (63 atoms): 129 to 168 s each on 16 vCPUs (AMD EPYC, Intel Xeon).", "r²SCAN+rVV10 single point of a slab in our DFT code, 3 runs (63 atoms): 127 to 282 s each on 16 vCPUs (AMD EPYC, Intel Xeon)."]}